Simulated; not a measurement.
{"formula": "FrMnSe2", "space_group": "C2/c", "property": "band gap", "method": {"name": "HSE06, without phonons or spin–orbit coupling, but for the values that name the coupling", "program": "dft", "known_error": "In our tests on 44 magnetic insulators of 3d metals, HSE06 missed the measured gap, mostly an edge of absorption, by 0.7 eV on average, and was usually too wide."}, "notes": ["Whether the gap is direct is judged in the zone of the magnetic cell, which is twice as large as the crystal's primitive cell and folds its bands.", "HSE06 can hold up moments and open a false gap in a compound that is really a metal, as many with one d electron or a mixed valence are.", "That is with the moments along c, and is only an estimate, since a magnet's band edges may be other states in the two methods.", "The remaining notes are on the crystal's structure and ground state.", "Nearly all the compounds of Fr from which the hull is built are copies of like elements' compounds, so a missing competing phase is likelier than usual.", "r²SCAN+rVV10 can choose the wrong magnetic order, or give one to a crystal that really has none."], "caution": "The crystal's structure or ground state is in some doubt; see the notes after the results.", "values": {"band_gap_eV": 1.13, "gap_type": "indirect, but nearly direct", "least_direct_gap_eV": 1.15, "band_gap_with_spin_orbit_eV": 1.13}, "structure": {"cell": {"a": 6.992, "b": 13.572, "c": 6.278, "beta": 116.19}, "sites": [["Fr", "4e", 0, 0.1429, 0.25], ["Mn", "4e", 0, 0.5004, 0.25], ["Se", "8f", 0.1446, 0.3846, 0.0723]], "relaxed_in": "r²SCAN+rVV10", "starting_structure": "a guess, made by putting other elements into a known structure and scaling its cell"}, "ground_state": {"method": "r²SCAN+rVV10", "program": "dft", "energy_above_hull_meV_per_atom": 55, "band_gap_eV": 0.51, "band_gap_with_spin_orbit_eV": 0.51, "magnetic_order": "antiferromagnetic"}, "notes_on_the_results": {"notes": ["Spin–orbit coupling doesn't change the gap in r²SCAN+rVV10 on this structure, and so is taken not to change HSE06's.", "The remaining notes are on the crystal's structure and ground state.", "The crystal's relaxation moved far from the starting structure."]}, "run_times": {"this_property": ["HSE06 single point with band energies (16 atoms, 12 k-points, bands at 3 k-points, spin-polarised): 36 s on 32 vCPUs (Intel Xeon)."]}}